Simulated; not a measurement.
{"series": "Thermal ALD from RhF6 and SiH4", "what_changes": "the film or its face", "about": "These values are gathered from the members' own records, and the series may have further members that aren't given here. A pair of members is compared in the methods that have both. The methods disagree on it if two put it in opposite orders, each by more than any stated margin, and it's otherwise too close to tell if one is within that margin. Signs are counted likewise. A percentage is null where the mean size is within the margin. Agreement between methods doesn't show that they're right.", "quantities": [{"quantity": "the lowest temperature at which the film grows, limited or not, in K", "methods_and_checks": ["Our own mean-field simulations of thermal ALD on one face of the film, every 25 °C from 50 to 650 °C, with rate constants from plane-wave DFT: rev-vdW-DF2's structures and vibrations, and each functional's single points. Doses are 10 Pa of the precursor for 2 s and 100 Pa of each co-reactant for 10 s. optB88-vdW is close kin to rev-vdW-DF2, and RPBE has no dispersion, which can give a molecule a false barrier to landing. The model has only the film's own surface and buries free carbon only where a quantity says so, so it can miss the decomposition that ends a real window. It assumes that by-products never return, so that an uphill cycle can run, that a dose of Si or B limits itself, and that just one layer of a compound film can react in a cycle, and mixes freely. It also assumes that H and a co-reactant's own species don't crowd the precursor's, though in DFT's layers they do. Many windows rest on that, so a note gives rev-vdW-DF2's value with shared crowding where it differs. Each cycle has its own list of steps, whose choice can change a carbon-bearing precursor's growth hundreds of times, and decide whether there is any. A full layer can jam, since a step's products need their whole size in it, which can give a false lack of growth. Growth can be very sensitive to those sizes: making one residue 7% smaller cut one cycle's a hundredfold, and giving fragments that differ only in H their own sizes, in place of one, moved some onsets by over 200 K, in several functionals alike. Growth counts as the film's where it's near its composition, the precursor doesn't go on depositing with its residues, and no one foreign solid stays favoured, with over one atom a nm² of its foreign elements on the face, through all the doses (in unlimited growth, the precursor's) of the last cycle, or of most of the last ones where they swing. One usually is after some dose, so a real film may be impure. Growth doesn't count as self-limited where a longer dose of the precursor, or of a co-reactant with Al or Zn, was found to raise the deposit steeply, to several layers. All four functionals put every checked deposition from a halide, a carbonyl or RuO4 too far uphill, by about half of its enthalpy's mean size, so a lack of growth, or etching, may be false even where they agree. This model missed our pass mark against published processes (70% of each outcome right, and temperatures within 50 K, better than guessing their median and 75% in order). So did an earlier version, whose cases guided its changes. It ran at its own doses, on flat faces, and is fitted to no case, but wasn't built blind to any. Growth counted, self-limited or not, at any temperature that the paper tried, unless one foreign solid stayed favoured. The figures are rev-vdW-DF2's. Its new cases are too few for a pass. Of 6 processes that grew the metal, it grew it in 3, but all of those are just old cases with one more dose. In 6 that grew an oxide or a nitride, it grew no metal, but nothing else either. For 7 precursors, its temperatures of decomposition were a mean 219 K from the published ones (42% of the absolute temperature; +162 K with its sign), or 120 K (23%; +40 K) if their carbon can become graphite, against 85 K for guessing their median. Many of the published ones are only upper bounds, and one is disputed. On the old cases, which are no test of the changes, it grew the metal in 19 of the 24 that did (RPBE in 4, and rev-vdW-DF2 in 2 if every adsorbate crowds every other), and wrongly in 3 of the 11 that didn't. It was off by 78 K (16%; +58 K) in 18 lowest reported temperatures of growth, against 47 K for guessing, and by 267 K (50%; +255 K) in 8 of decomposition, or 126 K (24%; +37 K) with graphite, against 86 K. Temperatures outside 50 to 650 °C count as those ends, and without graphite 9 of the 15 precursors didn't decompose below 650 °C. Most of the processes that grew the metal burn the ligands of Ru, Rh or Ir, and none confirms the model's growth from a chloride, or of a silicide or an aluminide. The model also missed our pass mark on published processes for Co, Cu, Ni, Pt, W and four nitrides, with no silicide or aluminide among them. They were listed beforehand, but the model was then changed after runs on closely related cycles, and a few weren't calculated. In rev-vdW-DF2 it grew the metal in 13 of 15 that did (7 if every adsorbate crowds every other, and 4 in RPBE), though two of those were only a Cu precursor's own decomposition. The count stayed at 13 until more of nitrogen's steps were added, which made it 14, but that came after these results had been seen, so the gain is no test. It grew the metal in just 2 of 12 more that had been set aside as poorer tests. It grew a conducting nitride in 2 of 10 that did, and only from 450 °C. Of 28 that gave an oxide, another nitride or nothing, it wrongly grew the conductor in 11 (4 with that crowding), and nothing in 14. With O₂ or O₃ as the only co-reactant, all 12 processes of Co, Cu, Ni and W really gave oxides, but it gave the metal in 7. It was off by a mean 122 K (23% of the absolute temperature; +89 K with its sign) in 11 lowest reported temperatures of growth, most of all on the nitrides, against 79 K for guessing their median. In 11 temperatures of decomposition, many only bounds and none on Cu or Ni, it was off by 264 K (51%; +264 K), or 135 K (26%; +84 K) with graphite, against 66 K. Those figures count as 650 °C the 2 that didn't grow below that, and the 7 that didn't decompose (1 with graphite)."], "members": [{"member": "MnP-type RhSi(011)", "note": "Perhaps lower in optB88-vdW and RPBE. With shared crowding, none. At 250 °C rev-vdW-DF2 favours solid RhF3 after RhF6, by 0.48 eV an atom. The model keeps such atoms on top, for another dose to remove, so a real film may be less pure, or that solid. RhF4 or RhF5 leaves as fast as its vapour pressure in the model allows at 100 °C in rev-vdW-DF2; 150 to 200 °C in r²SCAN+rVV10; 125 to 175 °C in optB88-vdW. That rate is an upper bound, and the pressure can be several powers of ten off, so any etching, onset or end of growth there is unsure. In rev-vdW-DF2 at 250 °C more of the metal goes into Rh3Si4 than into RhSi. It counts as the film because the whole deposit is within 9 at.% of its composition. Up to 400 °C the film is etched as RhF5 in only some functionals (350 to 400 °C in RPBE), so that may be their error. In rev-vdW-DF2 at 100 to 400 °C a dose converts or removes nearly all of the main solid in the one layer within reach, so with a deeper reach it might go on. Near or below the simulated amounts of F*, DFT's layers rebuild the face or react, so their saturation is unsure, and a real face may go on reacting.", "rev-vdW-DF2": 373.0, "r²SCAN+rVV10": 398.0, "optB88-vdW": 323.0, "RPBE": 323.0}, {"member": "Rh(111)", "note": "With shared crowding, 398 K. The cycles already deposit from 323 K in rev-vdW-DF2 (solid RhSi), 373 K in r²SCAN+rVV10 (solid RhSi) and 323 K in optB88-vdW (solid RhSi), and only the favouring of that solid keeps this from counting. How much of it would form wasn't calculated. At 250 °C rev-vdW-DF2 favours solid RhF3 after RhF6, by 0.69 eV an atom; and Si after SiH4, by 2.38 eV an atom. The model keeps such atoms on top, for another dose to remove, so a real film may be less pure, or that solid. RhF4 or RhF5 leaves as fast as its vapour pressure in the model allows at 75 to 125 °C in rev-vdW-DF2; 150 to 225 °C in r²SCAN+rVV10; 125 to 200 °C in optB88-vdW. That rate is an upper bound, and the pressure can be several powers of ten off, so any etching, onset or end of growth there is unsure. Near or below the simulated amounts of F*, DFT's layers rebuild the face or react, so their saturation is unsure, and a real face may go on reacting.", "rev-vdW-DF2": 373.0, "r²SCAN+rVV10": 473.0, "optB88-vdW": 398.0, "RPBE": 348.0}], "agreement": {"margin": 25.0, "all methods but RPBE": {"on_each_member's_sign": {"agree": 2, "disagree": 0}, "on_each_pair's_order": {"agree": 0, "disagree": 0, "too_close_to_tell": 1}}, "all methods": {"on_each_member's_sign": {"agree": 2, "disagree": 0}, "on_each_pair's_order": {"agree": 0, "disagree": 0, "too_close_to_tell": 1}}, "r²SCAN+rVV10 against rev-vdW-DF2": {"on_each_member's_sign": {"agree": 2, "disagree": 0}, "on_each_pair's_order": {"agree": 0, "disagree": 0, "too_close_to_tell": 1}, "mean_difference": 62.5, "mean_absolute_difference_as_percent_of_the_mean_size": 16.8, "mean_absolute_difference_in_changes_between_members_as_percent_of_their_mean_size": null}, "optB88-vdW against rev-vdW-DF2": {"on_each_member's_sign": {"agree": 2, "disagree": 0}, "on_each_pair's_order": {"agree": 0, "disagree": 0, "too_close_to_tell": 1}, "mean_difference": -12.5, "mean_absolute_difference_as_percent_of_the_mean_size": 10.1, "mean_absolute_difference_in_changes_between_members_as_percent_of_their_mean_size": null}, "RPBE against rev-vdW-DF2": {"on_each_member's_sign": {"agree": 2, "disagree": 0}, "on_each_pair's_order": {"agree": 0, "disagree": 0, "too_close_to_tell": 1}, "mean_difference": -37.5, "mean_absolute_difference_as_percent_of_the_mean_size": 10.1, "mean_absolute_difference_in_changes_between_members_as_percent_of_their_mean_size": null}}}, {"quantity": "the width of the film's window of self-limited growth up to 400 °C, in K (25 for each temperature in it)", "methods_and_checks": ["Our own mean-field simulations of thermal ALD on one face of the film, every 25 °C from 50 to 650 °C, with rate constants from plane-wave DFT: rev-vdW-DF2's structures and vibrations, and each functional's single points. Doses are 10 Pa of the precursor for 2 s and 100 Pa of each co-reactant for 10 s. optB88-vdW is close kin to rev-vdW-DF2, and RPBE has no dispersion, which can give a molecule a false barrier to landing. The model has only the film's own surface and buries free carbon only where a quantity says so, so it can miss the decomposition that ends a real window. It assumes that by-products never return, so that an uphill cycle can run, that a dose of Si or B limits itself, and that just one layer of a compound film can react in a cycle, and mixes freely. It also assumes that H and a co-reactant's own species don't crowd the precursor's, though in DFT's layers they do. Many windows rest on that, so a note gives rev-vdW-DF2's value with shared crowding where it differs. Each cycle has its own list of steps, whose choice can change a carbon-bearing precursor's growth hundreds of times, and decide whether there is any. A full layer can jam, since a step's products need their whole size in it, which can give a false lack of growth. Growth can be very sensitive to those sizes: making one residue 7% smaller cut one cycle's a hundredfold, and giving fragments that differ only in H their own sizes, in place of one, moved some onsets by over 200 K, in several functionals alike. Growth counts as the film's where it's near its composition, the precursor doesn't go on depositing with its residues, and no one foreign solid stays favoured, with over one atom a nm² of its foreign elements on the face, through all the doses (in unlimited growth, the precursor's) of the last cycle, or of most of the last ones where they swing. One usually is after some dose, so a real film may be impure. Growth doesn't count as self-limited where a longer dose of the precursor, or of a co-reactant with Al or Zn, was found to raise the deposit steeply, to several layers. All four functionals put every checked deposition from a halide, a carbonyl or RuO4 too far uphill, by about half of its enthalpy's mean size, so a lack of growth, or etching, may be false even where they agree. This model missed our pass mark against published processes (70% of each outcome right, and temperatures within 50 K, better than guessing their median and 75% in order). So did an earlier version, whose cases guided its changes. It ran at its own doses, on flat faces, and is fitted to no case, but wasn't built blind to any. Growth counted, self-limited or not, at any temperature that the paper tried, unless one foreign solid stayed favoured. The figures are rev-vdW-DF2's. Its new cases are too few for a pass. Of 6 processes that grew the metal, it grew it in 3, but all of those are just old cases with one more dose. In 6 that grew an oxide or a nitride, it grew no metal, but nothing else either. For 7 precursors, its temperatures of decomposition were a mean 219 K from the published ones (42% of the absolute temperature; +162 K with its sign), or 120 K (23%; +40 K) if their carbon can become graphite, against 85 K for guessing their median. Many of the published ones are only upper bounds, and one is disputed. On the old cases, which are no test of the changes, it grew the metal in 19 of the 24 that did (RPBE in 4, and rev-vdW-DF2 in 2 if every adsorbate crowds every other), and wrongly in 3 of the 11 that didn't. It was off by 78 K (16%; +58 K) in 18 lowest reported temperatures of growth, against 47 K for guessing, and by 267 K (50%; +255 K) in 8 of decomposition, or 126 K (24%; +37 K) with graphite, against 86 K. Temperatures outside 50 to 650 °C count as those ends, and without graphite 9 of the 15 precursors didn't decompose below 650 °C. Most of the processes that grew the metal burn the ligands of Ru, Rh or Ir, and none confirms the model's growth from a chloride, or of a silicide or an aluminide. The model also missed our pass mark on published processes for Co, Cu, Ni, Pt, W and four nitrides, with no silicide or aluminide among them. They were listed beforehand, but the model was then changed after runs on closely related cycles, and a few weren't calculated. In rev-vdW-DF2 it grew the metal in 13 of 15 that did (7 if every adsorbate crowds every other, and 4 in RPBE), though two of those were only a Cu precursor's own decomposition. The count stayed at 13 until more of nitrogen's steps were added, which made it 14, but that came after these results had been seen, so the gain is no test. It grew the metal in just 2 of 12 more that had been set aside as poorer tests. It grew a conducting nitride in 2 of 10 that did, and only from 450 °C. Of 28 that gave an oxide, another nitride or nothing, it wrongly grew the conductor in 11 (4 with that crowding), and nothing in 14. With O₂ or O₃ as the only co-reactant, all 12 processes of Co, Cu, Ni and W really gave oxides, but it gave the metal in 7. It was off by a mean 122 K (23% of the absolute temperature; +89 K with its sign) in 11 lowest reported temperatures of growth, most of all on the nitrides, against 79 K for guessing their median. In 11 temperatures of decomposition, many only bounds and none on Cu or Ni, it was off by 264 K (51%; +264 K), or 135 K (26%; +84 K) with graphite, against 66 K. Those figures count as 650 °C the 2 that didn't grow below that, and the 7 that didn't decompose (1 with graphite)."], "members": [{"member": "MnP-type RhSi(011)", "note": "With shared crowding, 0 K. At 250 °C rev-vdW-DF2 favours solid RhF3 after RhF6, by 0.48 eV an atom. The model keeps such atoms on top, for another dose to remove, so a real film may be less pure, or that solid. RhF4 or RhF5 leaves as fast as its vapour pressure in the model allows at 100 °C in rev-vdW-DF2; 150 to 200 °C in r²SCAN+rVV10; 125 to 175 °C in optB88-vdW. That rate is an upper bound, and the pressure can be several powers of ten off, so any etching, onset or end of growth there is unsure. In rev-vdW-DF2 at 250 °C more of the metal goes into Rh3Si4 than into RhSi. It counts as the film because the whole deposit is within 9 at.% of its composition. Up to 400 °C the film is etched as RhF5 in only some functionals (350 to 400 °C in RPBE), so that may be their error. In rev-vdW-DF2 at 100 to 400 °C a dose converts or removes nearly all of the main solid in the one layer within reach, so with a deeper reach it might go on. Near or below the simulated amounts of F*, DFT's layers rebuild the face or react, so their saturation is unsure, and a real face may go on reacting.", "r²SCAN+rVV10": 300.0, "RPBE": 300.0}, {"member": "Rh(111)", "note": "With shared crowding, 25 K. At 250 °C rev-vdW-DF2 favours solid RhF3 after RhF6, by 0.69 eV an atom; and Si after SiH4, by 2.38 eV an atom. The model keeps such atoms on top, for another dose to remove, so a real film may be less pure, or that solid. RhF4 or RhF5 leaves as fast as its vapour pressure in the model allows at 75 to 125 °C in rev-vdW-DF2; 150 to 225 °C in r²SCAN+rVV10; 125 to 200 °C in optB88-vdW. That rate is an upper bound, and the pressure can be several powers of ten off, so any etching, onset or end of growth there is unsure. Near or below the simulated amounts of F*, DFT's layers rebuild the face or react, so their saturation is unsure, and a real face may go on reacting.", "r²SCAN+rVV10": 225.0, "optB88-vdW": 300.0, "RPBE": 350.0}]}]}